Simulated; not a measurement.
{"series": "Adsorption of NHx on bare amorphous InGaZnO₄", "what_changes": "the number of H", "about": "These values are gathered from the members' own records, and the series may have further members that aren't given here. A pair of members is compared in the methods that have both. The methods disagree on it if two put it in opposite orders, each by more than any stated margin, and it's otherwise too close to tell if one is within that margin. Signs are counted likewise. A percentage is null where the mean size is within the margin. Agreement between methods doesn't show that they're right.", "quantities": [{"quantity": "adsorption energy, in eV", "methods_and_checks": ["Plane-wave PAW DFT, with one adsorbate in a periodic slab's cell. A learned potential proposed the poses, r²SCAN+rVV10 relaxed the best, and the other functionals took its lowest structure, which they relaxed again on metals and left as it was elsewhere, so another form may be lower in them. Each value is for the lowest structure found in which the adsorbate stays whole, counted from the clean slab and the free adsorbate, and is negative for binding. A member that reacted in every start, or in effect in its lowest structure, is missing. Reactions weren't searched for and no barrier was calculated, so a member with no remark on a lower product may be only metastable too. Members can also differ in their cell, as each one's coverage shows, and unlike surfaces in their slab's thickness and in how fully they're ended."], "members": [{"member": "N", "note": "0.9 per nm²; N bonded to the surface's In at 2.10 Å, with 1 In–O bond of the slab opened, reaching below the outermost atoms; its class is unchecked against measurements", "r²SCAN+rVV10": -2.28, "rev-vdW-DF2": -2.71, "RPBE-D3": -2.67, "HSE06-D3": -2.39, "ωB97M-V": -2.22}, {"member": "NH2", "note": "0.9 per nm²; N bonded to the surface's Zn at 1.99 Å; its class is unchecked against measurements; its own record has a doubt", "r²SCAN+rVV10": -1.47, "rev-vdW-DF2": -1.6, "RPBE-D3": -1.5, "HSE06-D3": -1.03}, {"member": "NH3", "note": "0.9 per nm²; N bonded to the surface's Zn at 2.04 Å, hydrogen-bonded; its class is unchecked against measurements", "r²SCAN+rVV10": -1.65, "rev-vdW-DF2": -1.49, "RPBE-D3": -1.49, "HSE06-D3": -1.6, "ωB97M-V": -1.6}], "agreement": {"margin": 0.05, "all methods": {"on_each_member's_sign": {"agree": 3, "disagree": 0}, "on_each_pair's_order": {"agree": 2, "disagree": 1}}, "rev-vdW-DF2 against r²SCAN+rVV10": {"on_each_member's_sign": {"agree": 3, "disagree": 0}, "on_each_pair's_order": {"agree": 2, "disagree": 1}, "mean_difference": -0.133, "mean_absolute_difference_as_percent_of_the_mean_size": 13.3, "mean_absolute_difference_in_changes_between_members_as_percent_of_their_mean_size": 72.8}, "RPBE-D3 against r²SCAN+rVV10": {"on_each_member's_sign": {"agree": 3, "disagree": 0}, "on_each_pair's_order": {"agree": 2, "disagree": 0, "too_close_to_tell": 1}, "mean_difference": -0.0867, "mean_absolute_difference_as_percent_of_the_mean_size": 10.7, "mean_absolute_difference_in_changes_between_members_as_percent_of_their_mean_size": 67.9}, "HSE06-D3 against r²SCAN+rVV10": {"on_each_member's_sign": {"agree": 3, "disagree": 0}, "on_each_pair's_order": {"agree": 3, "disagree": 0}, "mean_difference": 0.127, "mean_absolute_difference_as_percent_of_the_mean_size": 11.1, "mean_absolute_difference_in_changes_between_members_as_percent_of_their_mean_size": 67.9}, "ωB97M-V against r²SCAN+rVV10": {"on_each_member's_sign": {"agree": 2, "disagree": 0}, "on_each_pair's_order": {"agree": 1, "disagree": 0}, "mean_difference": 0.055, "mean_absolute_difference_as_percent_of_the_mean_size": 2.8, "mean_absolute_difference_in_changes_between_members_as_percent_of_their_mean_size": 1.6}}}]}